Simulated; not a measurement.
{"formula": "Ba3CaRhO6", "space_group": "R-3c", "property": "phonon spectrum", "method": {"name": "harmonic phonons by finite displacements in r²SCAN", "program": "The DFT code for the forces and phonopy 4.13 for the interpolation, with our own scripts for the force constants and sums", "known_error": "In our tests of r²SCAN on magnetic insulators, mostly with a U, the highest optical frequency at Γ, without any longitudinal shift, was typically 1% from the measured one and at worst 35% (17 crystals), and the entropy, which lacks the spins' part, up to 22% too low (4)."}, "notes": ["The force constants are from frozen waves at 6 distinct wavevectors, on a superlattice that is at least 14 Å across.", "Its magnetic state has less symmetry than its space group, as has any distortion that comes with it, which can split modes, and where it makes two kinds of one named point, the softer is listed.", "The sums over the modes are given whether or not the crystal survives to each temperature, and leave out anharmonicity, thermal expansion and the spins' part.", "An instability between the calculated wavevectors could be missed, as could a weak one to a uniform strain.", "The Debye temperature is that of a Debye spectrum with the same mean frequency, and can lie far from the usual one, which rests on the sound waves.", "The dispersion's lines are in the reciprocal axes of the conventional cell, and run from Γ up to the wave that doubles the primitive cell. A point with * is interpolated, which is least sure for the lowest branches, and can make a real mode imaginary. The moments make some equivalent directions unlike. Each line is only one of those, and its indices don't say which. Without the LO–TO splitting, its longitudinal modes may be too low at ζ = 0, and any interpolated point is less sure.", "Wavevectors q are in the reciprocal axes of the conventional cell.", "The remaining notes are on the crystal's structure and ground state.", "r²SCAN can choose the wrong magnetic order, or give one to a crystal that really has none."], "caution": "Some of these results are doubtful; see the notes after them.", "values": {"has_imaginary_modes": false, "highest_frequency_cm-1": 558, "optical_frequencies_at_gamma_cm-1": [88, 88, 88, 89, 90, 90, 92, 104, 105, 118, 120, 120, 123, 125, 128, 128, 151, 152, 161, 161, 184, 186, 188, 192, 199, 219, 224, 242, 248, 248, 249, 271, 287, 289, 294, 322, 323, 328, 330, 333, 345, 352, 355, 355, 365, 371, 382, 391, 397, 425, 426, 427, 436, 437, 450, 462, 463, 466, 473, 481, 483, 486, 558], "frequencies_at_zone_boundary_cm-1": {"q = (1/2, 0, 1/2)": [60, 61, 65, 66, 89, 89, 92, 93, 98, 99, 102, 103, 110, 110, 115, 115, 131, 131, 146, 147, 157, 159, 165, 167, 187, 188, 196, 197, 203, 204, 260, 261, 264, 270, 275, 277, 281, 283, 325, 326, 329, 333, 334, 342, 346, 352, 363, 369, 378, 378, 381, 394, 413, 420, 436, 440, 444, 448, 453, 464, 466, 472, 473, 482, 538, 542], "q = (0, 1/2, 1)": [70, 72, 78, 80, 81, 82, 88, 88, 94, 96, 101, 107, 111, 112, 117, 119, 123, 126, 134, 153, 158, 163, 165, 176, 183, 189, 195, 196, 212, 225, 229, 244, 247, 262, 276, 288, 292, 298, 318, 319, 329, 340, 343, 349, 350, 352, 354, 357, 374, 378, 384, 403, 407, 422, 426, 431, 432, 455, 458, 460, 473, 476, 483, 488, 529, 554], "q = (0, 0, 3/2)": [81, 81, 83, 83, 84, 84, 99, 99, 101, 101, 103, 103, 104, 104, 121, 121, 126, 126, 155, 155, 156, 156, 159, 159, 174, 174, 196, 196, 204, 204, 254, 254, 268, 268, 274, 274, 282, 282, 326, 326, 333, 333, 344, 344, 355, 355, 356, 356, 371, 371, 382, 382, 411, 411, 436, 436, 444, 444, 464, 464, 487, 487, 512, 512, 516, 516]}, "dispersion_cm-1": {"(ζ, 0, 0)": {"ζ = 0": [0, 0, 0, 88, 88, 88, 89, 90, 90, 92, 104, 105, 118, 120, 120, 123, 125, 128, 128, 151, 152, 161, 161, 184, 186, 188, 192, 199, 219, 224, 242, 248, 248, 249, 271, 287, 289, 294, 322, 323, 328, 330, 333, 345, 352, 355, 355, 365, 371, 382, 391, 397, 425, 426, 427, 436, 437, 450, 462, 463, 466, 473, 481, 483, 486, 558], "ζ = 3/4*": [68, 73, 74, 76, 82, 87, 91, 92, 97, 100, 104, 106, 113, 115, 118, 118, 123, 127, 131, 155, 157, 158, 169, 173, 186, 187, 193, 199, 217, 225, 234, 240, 244, 267, 268, 283, 293, 297, 321, 326, 327, 337, 339, 342, 349, 349, 363, 366, 371, 377, 385, 402, 419, 422, 430, 438, 445, 445, 452, 456, 469, 472, 487, 508, 519, 546], "ζ = 3/2": [70, 72, 78, 80, 81, 82, 88, 88, 94, 96, 101, 107, 111, 112, 117, 119, 123, 126, 134, 153, 158, 163, 165, 176, 183, 189, 195, 196, 212, 225, 229, 244, 247, 262, 276, 288, 292, 298, 318, 319, 329, 340, 343, 349, 350, 352, 354, 357, 374, 378, 384, 403, 407, 422, 426, 431, 432, 455, 458, 460, 473, 476, 483, 488, 529, 554]}, "(ζ, ζ, 0)": {"ζ = 0": [0, 0, 0, 88, 88, 88, 89, 90, 90, 92, 104, 105, 118, 120, 120, 123, 125, 128, 128, 151, 152, 161, 161, 184, 186, 188, 192, 199, 219, 224, 242, 248, 248, 249, 271, 287, 289, 294, 322, 323, 328, 330, 333, 345, 352, 355, 355, 365, 371, 382, 391, 397, 425, 426, 427, 436, 437, 450, 462, 463, 466, 473, 481, 483, 486, 558], "ζ = 1/3*": [56, 58, 78, 81, 82, 85, 87, 94, 95, 97, 103, 107, 107, 112, 115, 119, 123, 127, 132, 155, 157, 160, 171, 179, 183, 188, 192, 197, 218, 226, 236, 244, 245, 264, 267, 281, 291, 299, 323, 325, 332, 334, 339, 341, 347, 351, 361, 364, 373, 379, 383, 402, 420, 424, 430, 441, 444, 445, 448, 453, 461, 473, 491, 501, 511, 555], "ζ = 1/2": [72, 72, 79, 80, 80, 82, 86, 88, 95, 96, 100, 107, 111, 113, 118, 122, 124, 127, 135, 155, 156, 162, 167, 174, 182, 189, 197, 197, 217, 226, 231, 243, 245, 264, 273, 278, 292, 302, 323, 327, 333, 339, 339, 341, 344, 347, 359, 367, 371, 379, 380, 405, 420, 429, 429, 436, 442, 445, 450, 453, 461, 470, 498, 504, 516, 553]}, "(0, 0, ζ)": {"ζ = 0": [0, 0, 0, 88, 88, 88, 89, 90, 90, 92, 104, 105, 118, 120, 120, 123, 125, 128, 128, 151, 152, 161, 161, 184, 186, 188, 192, 199, 219, 224, 242, 248, 248, 249, 271, 287, 289, 294, 322, 323, 328, 330, 333, 345, 352, 355, 355, 365, 371, 382, 391, 397, 425, 426, 427, 436, 437, 450, 462, 463, 466, 473, 481, 483, 486, 558], "ζ = 3/4*": [55, 57, 79, 80, 81, 91, 92, 94, 94, 95, 98, 110, 114, 116, 117, 120, 128, 128, 143, 156, 156, 160, 160, 175, 181, 190, 195, 195, 206, 211, 246, 254, 256, 263, 274, 283, 291, 292, 323, 323, 330, 333, 340, 341, 348, 348, 364, 368, 373, 379, 390, 397, 411, 427, 429, 433, 445, 449, 459, 461, 461, 467, 471, 524, 525, 535], "ζ = 3/2": [81, 81, 83, 83, 84, 84, 99, 99, 101, 101, 103, 103, 104, 104, 121, 121, 126, 126, 155, 155, 156, 156, 159, 159, 174, 174, 196, 196, 204, 204, 254, 254, 268, 268, 274, 274, 282, 282, 326, 326, 333, 333, 344, 344, 355, 355, 356, 356, 371, 371, 382, 382, 411, 411, 436, 436, 444, 444, 464, 464, 487, 487, 512, 512, 516, 516]}}, "density_of_states": {"bin_width_cm-1": 40, "percent_of_modes": [0, 5, 18, 9, 10, 3, 8, 4, 13, 8, 7, 9, 3, 2]}, "mean_frequency_cm-1": 265, "mean_frequency_by_element_cm-1": {"Ba": 106, "Ca": 243, "Rh": 242, "O": 351}, "debye_temperature_of_the_mean_frequency_K": 508, "widest_gap_cm-1": 16, "branch_groups": [{"branches": 38, "range_cm-1": [0, 302], "kinetic_energy_percent": {"Ba": 47, "O": 28, "Ca": 14, "Rh": 11}}, {"branches": 28, "range_cm-1": [318, 558], "kinetic_energy_percent": {"O": 90}}], "zero_point_energy_meV_per_atom": 49.2, "vibrational_free_energy_meV_per_atom": {"50 K": 49, "100 K": 46, "200 K": 34, "298 K": 12, "600 K": -95, "1000 K": -293}, "vibrational_entropy_J_per_K_mol_atoms": {"50 K": 2.1, "100 K": 7.3, "200 K": 17.3, "298 K": 25.2, "600 K": 41.2, "1000 K": 53.6}, "isochoric_heat_capacity_J_per_K_mol_atoms": {"50 K": 4.6, "100 K": 10.7, "200 K": 18.1, "298 K": 21.3, "600 K": 23.9, "1000 K": 24.6}, "isochoric_specific_heat_at_298_K_J_per_g_K": 0.36, "mean_on_site_force_constant_N_per_m": {"Ba": 102, "Ca": 155, "Rh": 468, "O": 127}, "rms_displacement_along_one_axis_at_298_K_Å": {"Ba": 0.08, "Ca": 0.076, "Rh": 0.061, "O": 0.087}, "rms_displacement_along_one_axis_at_0_K_Å": {"Ba": 0.036, "Ca": 0.045, "Rh": 0.031, "O": 0.059}, "rms_displacement_by_axis_at_298_K_Å": {"Ba": {"c": 0.081, "perpendicular to c": 0.08}, "Ca": {"c": 0.07, "perpendicular to c": 0.079}, "Rh": {"c": 0.058, "perpendicular to c": 0.062}, "O": {"c": 0.082, "perpendicular to c": 0.089}}}, "structure": {"cell": {"a": 10.241, "c": 11.7}, "sites": [["Ba", "18e", 0.3634, 0, 0.25], ["Ca", "6a", 0, 0, 0.25], ["Rh", "6b", 0, 0, 0], ["O", "36f", 0.0186, 0.168, 0.3943]], "relaxed_in": "r²SCAN", "starting_structure": "a guess, made by putting other elements into another crystal's structure, and relaxing or resizing it with learned potentials"}, "ground_state": {"method": "r²SCAN", "program": "dft", "energy_above_hull_meV_per_atom": 0, "magnetic_order": "ferromagnetic", "kind_of_order_is_decided_in_this_method": false}, "notes_on_the_results": {"notes": ["With so small a gap the electrons are smeared by 0.15 eV, as a metal's are, which can put some of them across it.", "The band gap in r²SCAN is too small for Born charges, so the LO–TO splitting is left out near Γ, and the top of each band of modes may be too low. So may the highest frequency, and any gap between the bands may be too wide or not be real.", "The zone's boundary is listed only where a wave doubles the cell. The softest mode there has 75% of its kinetic energy on Ba, 10% on Rh and 10% on O, and moves the atoms mostly perpendicular to c. Ba moves furthest.", "The forces are those of its calculated ferromagnetic order at 0 K.", "The remaining notes are on the crystal's structure and ground state.", "The magnetic order is undecided, since the lowest states are too close to rank with confidence.", "A distortion to a lower symmetry strains the crystal by up to 0.7% and shifts atoms by up to 0.04 Å, which is averaged out in the structure that is given.", "Without a U, the gap in r²SCAN of a compound with moments on an open d shell can be several times too narrow.", "The ground state leaves out spin–orbit coupling, which is strong on Rh, and can change or remove the moments, and with them the order and any gap."]}, "run_times": {"this_property": ["r²SCAN single point, 161 runs (spin-polarised): from 33 s (22 atoms, 128 k-points) to 2.8 min (44 atoms, 64 k-points) on 16 vCPUs (AMD EPYC), summing to 4.9 h.", "phonopy, phonon spectrum and thermal properties from given force constants (22 atoms): 3 s on 4 vCPUs (AMD EPYC).", "phonopy, phonon density of states from given force constants (22 atoms): 2 s on 4 vCPUs (AMD EPYC).", "phonopy, phonon dispersion from given force constants (22 atoms): 2 s on 4 vCPUs (AMD EPYC).", "Together these used 79 vCPU-hours."]}}